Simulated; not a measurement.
{"material": "F-43m CdS(100) on Pa-3 PtAs₂(100)", "family": "junctions of semiconductors and insulators", "design": {"substrate": "PtAs2", "film": "CdS F-43m", "fit": 1}, "method": "One abrupt interface between two stoichiometric slabs in vacuum, at 0 K, with the film strained to the substrate. Indices are on the axes of each space group's standard setting. Each crystal was relaxed beforehand in r²SCAN+rVV10 in VASP. The learned potential PET-MAD ranked its faces and endings, and with D3 chose the arrangement, and but for magnetic metals and some other magnets set the film's thinning and inner displacements and each slab's far face, which DFT holds as they are. r²SCAN+rVV10 in our DFT code (PAW, 480 eV, dipole correction) relaxed up to 6 Å on each side of the interface, and the same atoms of each slab alone, for up to three pairs of endings. The values are those of the pair with the highest work of separation less the cost of its two cuts, which is the potential's less what the bare slabs gain in DFT. Band edges are those of the unstrained bulk crystals in HSE06, plus any spin–orbit shift, lined up by the atoms' potentials in each slab's middle, and followed to the interface along any field there. The spin–orbit shifts of PtAs₂ and CdS are from r²SCAN in VASP.", "check_against_measurements": {"summary": "The valence offsets were compared with published measurements on 103 pairs, whatever face was measured, and the conduction offsets on 40, many of them derived from measured gaps. They were 0.91 and 0.93 eV off (root mean square). Half of the valence offsets were within 0.38 eV, but 19 missed by over 1 eV, and the worst by 3.9 eV. Sorted afterwards, those with a face that is said to be made neutral by a partly filled plane, or with a warning of a field, did no better than predicting no change, and those with a gap of over 6 eV were about 1.2 eV off. The work and the dipole are unchecked. About a fifth of the library was added after this comparison: most of its magnets, ordered alloys and semimetals, every crystal of over 24 atoms, and those with Pr, Nd or a noble gas.", "properties": {"valence offset": {"bar": "missed, with a mean error in a change of 0.92 eV, against a bar of 0.35 and 1.76 for predicting no change", "least_change_taken_as_resolved": "0.95 eV"}, "conduction offset": {"bar": "missed, with a mean error in a change of 0.70 eV, against a bar of 0.35 and 1.42 for predicting no change", "least_change_taken_as_resolved": "0.95 eV"}}}, "known_limit": "Our DFT code often warns that a k-mesh, which is shifted off Γ, lacks the crystal's symmetry. For 107 bulk crystals with that warning, the HSE06 gaps were within 0.1 eV of VASP's. Its effect on the slabs is untested.", "warnings": ["Nothing tests how far the two crystals would react in time, or whether this interface could be grown. Other faces, endings or oxygen contents can give very different values."], "caution": "Some of these results are doubtful; see the notes after them.", "substrate": {"formula": "PtAs2", "space_group": "Pa-3", "lattice_lengths_A": [5.996, 5.996, 5.996], "face": "(100)", "cells_in_the_ending": 1, "outer_planes_before_relaxing": "As₂, Pt₂ at 0.7 Å, As₂ at 1.4 Å, As₂ at 3.0 Å", "on_the_relaxed_bare_face": "each element's outermost atom lies at a depth of 0.0 Å for As and 0.8 Å for Pt", "hse06_gap_eV": 0.64, "r2scan_rvv10_gap_without_spin_orbit_coupling_eV": 0.44, "spin_orbit_coupling_included": true, "bare_ionisation_energy_eV": 5.56, "bare_electron_affinity_eV": 4.92}, "film": {"formula": "CdS", "space_group": "F-43m", "lattice_lengths_A": [5.862, 5.862, 5.862], "face": "(100)", "cells_in_the_ending": 2, "outer_planes_before_relaxing": "Cd, S₂ at 1.5 Å, Cd₂ at 2.9 Å", "on_the_relaxed_bare_face": "each element's outermost atom lies at a depth of 0.0 Å for Cd and 0.2 Å for S", "note": "The lattice lengths are the unstrained crystal's, and the bare levels the strained film's.", "hse06_gap_eV": 2.11, "r2scan_rvv10_gap_without_spin_orbit_coupling_eV": 1.5, "spin_orbit_coupling_included": true, "bare_ionisation_energy_eV": 6.28, "bare_electron_affinity_eV": 4.17}, "fit": "2 cells of CdS(100) on 1 of PtAs₂(100), with [001] along [010], in 35.9 Å² and 80 atoms; the film is strained by +2.3% and +2.3% in the plane and −3.8% along its normal", "values": {"valence_offset_eV": -1.54, "conduction_offset_eV": -0.07, "work_of_separation_J_per_m2": 0.94, "shortest_distance_across_A": 2.56, "interface_dipole_eV": -0.81, "alignment": "between types I and II, as the two conduction edges are nearly level"}, "standard_errors": {}, "definitions": {"valence_offset_eV": "The film's valence edge less the substrate's.", "conduction_offset_eV": "The film's conduction edge less the substrate's.", "work_of_separation_J_per_m2": "The energy to part the interface into two relaxed slabs, with the film still strained.", "shortest_distance_across_A": "The shortest distance between an atom of the substrate and one of the film.", "interface_dipole_eV": "How far joining raises the film's levels against the substrate's, from where a common vacuum level puts them."}, "search": ["the learned potential PET-MAD, with D3's dispersion, relaxed 32 placings of 2 pairs of endings, and has a work of separation of 1.00 J/m² for this one", "PtAs₂ ends, before relaxing and in one cell of its face, in As₂, Pt₂ at 0.7 Å, As₂ at 1.4 Å, As₂ at 3.0 Å", "CdS(100) is made neutral by a partly filled outer plane, and ends, before relaxing and in 2 cells of its face, in Cd, S₂ at 1.5 Å, Cd₂ at 2.9 Å"], "other_endings": null, "bonding": "shortest distance across 2.56 Å (S–Pt, the film's atom first); contacts within 1.17 times their covalent radii and 0.7 Å of both atoms' shortest: S–Pt 5.6 per nm² at 2.56–2.60 Å, Cd–As 5.6 per nm² at 2.59 Å", "structure": {"cell_A": [[5.996, 0.0, 0.0], [0.0, 5.996, 0.0], [0.0, 0.0, 57.6]], "symbols": "As As Pt Pt As As As As Pt Pt As As As As Pt Pt As As As As Pt Pt As As As As Pt Pt As As As As Pt Pt As As As As Pt Pt As As As As Pt Pt As As Cd S S Cd Cd S S Cd Cd S S Cd Cd S S Cd Cd S S Cd Cd S S Cd Cd S S Cd Cd S S Cd", "substrate_atoms": 48, "positions_from_the_learned_potential_A": [[3.76, 3.82, 6.72], [5.23, 0.82, 6.72], [5.93, 3.02, 7.5], [3.06, 0.02, 7.5], [2.29, 2.33, 7.96], [0.7, 5.33, 7.96], [3.7, 5.29, 9.72], [5.29, 2.29, 9.71], [0.01, 5.99, 10.36], [2.99, 2.99, 10.36], [2.29, 0.71, 11.05], [0.71, 3.7, 11.05], [3.7, 3.7, 12.66], [5.3, 0.7, 12.66], [0.0, 3.0, 13.36], [3.0, 0.0, 13.36], [2.3, 2.3, 14.06], [0.7, 5.3, 14.06], [3.7, 5.3, 15.66], [5.3, 2.3, 15.66], [0.0, 0.0, 16.36], [3.0, 3.0, 16.36], [2.3, 0.7, 17.06], [0.7, 3.7, 17.06], [3.7, 3.7, 18.66], [5.3, 0.7, 18.66], [0.0, 3.0, 19.36], [3.0, 0.0, 19.36], [2.3, 2.3, 20.05], [0.7, 5.3, 20.05], [3.7, 5.3, 21.66], [5.3, 2.3, 21.66], [0.0, 0.0, 22.36], [3.0, 3.0, 22.36], [2.3, 0.7, 23.05], [0.7, 3.7, 23.05], [3.7, 3.7, 24.65], [5.29, 0.7, 24.65], [5.99, 3.0, 25.35], [3.0, 6.0, 25.35], [2.31, 2.31, 26.03], [0.69, 5.31, 26.03], [3.72, 5.24, 27.65], [5.28, 2.25, 27.64], [0.03, 5.93, 28.31], [2.96, 2.95, 28.3], [2.32, 0.66, 28.94], [0.68, 3.65, 28.97], [1.32, 4.91, 50.88], [2.96, 0.56, 50.71], [5.66, 3.26, 50.71], [1.31, 1.91, 49.28], [4.31, 4.9, 49.28], [2.8, 3.41, 47.84], [5.82, 0.4, 47.84], [1.31, 4.9, 46.44], [4.31, 1.9, 46.44], [2.81, 0.4, 45.03], [5.81, 3.4, 45.03], [1.31, 1.9, 43.62], [4.31, 4.9, 43.62], [2.81, 3.4, 42.21], [5.81, 0.4, 42.21], [1.31, 4.9, 40.8], [4.31, 1.9, 40.8], [2.81, 0.4, 39.39], [5.81, 3.4, 39.39], [1.31, 1.9, 37.98], [4.31, 4.9, 37.98], [2.81, 3.4, 36.57], [5.81, 0.4, 36.57], [1.31, 4.9, 35.16], [4.31, 1.9, 35.16], [2.76, 0.44, 33.81], [5.87, 3.33, 33.71], [2.15, 1.11, 31.51], [4.35, 5.01, 32.57], [3.16, 3.4, 30.83], [5.7, 0.3, 30.82], [5.6, 2.77, 31.18]], "relaxed_positions_A": [[3.76, 3.82, 6.72], [5.23, 0.82, 6.72], [5.93, 3.02, 7.5], [3.06, 0.02, 7.5], [2.29, 2.33, 7.96], [0.7, 5.33, 7.96], [3.7, 5.29, 9.72], [5.29, 2.29, 9.71], [0.01, 5.99, 10.36], [2.99, 2.99, 10.36], [2.29, 0.71, 11.05], [0.71, 3.7, 11.05], [3.7, 3.7, 12.66], [5.3, 0.7, 12.66], [0.0, 3.0, 13.36], [3.0, 0.0, 13.36], [2.3, 2.3, 14.06], [0.7, 5.3, 14.06], [3.7, 5.3, 15.66], [5.3, 2.3, 15.66], [0.0, 0.0, 16.36], [3.0, 3.0, 16.36], [2.3, 0.7, 17.06], [0.7, 3.7, 17.06], [3.7, 3.7, 18.66], [5.3, 0.7, 18.66], [0.0, 3.0, 19.36], [3.0, 0.0, 19.36], [2.3, 2.3, 20.05], [0.7, 5.3, 20.05], [3.7, 5.3, 21.66], [5.3, 2.3, 21.66], [0.0, 0.0, 22.36], [3.0, 3.0, 22.36], [2.3, 0.7, 23.05], [0.7, 3.7, 23.05], [3.7, 3.7, 24.65], [5.29, 0.7, 24.66], [5.99, 2.99, 25.35], [3.0, 5.99, 25.36], [2.3, 2.29, 26.03], [0.69, 5.29, 26.04], [3.71, 5.25, 27.67], [5.28, 2.26, 27.65], [0.02, 5.94, 28.3], [2.95, 2.96, 28.28], [2.29, 0.69, 28.93], [0.69, 3.68, 28.96], [1.31, 4.92, 50.88], [2.95, 0.57, 50.7], [5.65, 3.27, 50.71], [1.3, 1.92, 49.27], [4.3, 4.91, 49.27], [2.79, 3.42, 47.84], [5.81, 0.4, 47.84], [1.3, 4.9, 46.44], [4.3, 1.91, 46.44], [2.8, 0.41, 45.03], [5.79, 3.41, 45.03], [1.3, 1.91, 43.62], [4.3, 4.9, 43.62], [2.8, 3.41, 42.21], [5.79, 0.41, 42.21], [1.3, 4.9, 40.8], [4.3, 1.91, 40.8], [2.8, 0.41, 39.39], [5.79, 3.41, 39.39], [1.3, 1.91, 37.98], [4.3, 4.9, 37.98], [2.8, 3.41, 36.57], [5.79, 0.41, 36.57], [1.3, 4.9, 35.16], [4.3, 1.91, 35.16], [2.75, 0.45, 33.82], [5.86, 3.33, 33.73], [2.17, 1.07, 31.49], [4.34, 5.01, 32.56], [3.18, 3.4, 30.83], [5.66, 0.31, 30.81], [5.64, 2.79, 31.16]], "largest_force_eV_per_A": 0.011}, "notes_on_the_results": {"warnings": ["Alone, the slab of PtAs₂ has states deep in its gap, as a face that isn't fully reconstructed does. Its bare levels, the dipole and the work may therefore be far from a real surface's, and so may the line-up where the crystals hardly bond.", "CdS's bare levels, and so the dipole, are those of its partly filled plane, and may be far from a real surface's. So may the line-up, where the crystals hardly bond.", "The joined cell has next to no gap in r²SCAN, so the offsets depend on how the states there are filled.", "The joined cell has rearranged, moving an atom of Cd in CdS by 2.3 Å, and another search could end elsewhere.", "Alone, the slab of CdS has rearranged, moving an atom of Cd by 1.2 Å. Its bare levels are that slab's, and the work is measured against it.", "The comparison with measurements had no search of the whole zone, and took every spin–orbit shift from r²SCAN, so it doesn't test how the edges of PtAs₂ are found here."], "why_null": "Values of other_endings that aren't known to be sound are left out."}, "run_times": ["structure search with the learned potential PET-MAD and D3 (80 atoms): 204 s on 16 vCPUs (AMD EPYC).", "r²SCAN+rVV10 potentials and edges of a bulk crystal in our DFT code, 2 runs (2 to 12 atoms): 6 to 13 s each on 16 vCPUs (AMD EPYC, Intel Xeon).", "HSE06 band edges of a bulk crystal in our DFT code, 2 runs (2 to 12 atoms): 7 to 10 s each on 16 vCPUs (AMD EPYC, Intel Xeon).", "r²SCAN+rVV10 relaxation of a slab in our DFT code, 5 runs (32 to 80 atoms): 25 to 939 s each on 16 vCPUs (AMD EPYC, Intel Xeon).", "r²SCAN+rVV10 single point of a slab in our DFT code, 5 runs (32 to 80 atoms): 18 to 205 s each on 16 vCPUs (AMD EPYC, Intel Xeon).", "HSE06 band edges of PtAs₂, at listed points and over the zone, in our DFT code (12 atoms): 17 s on 16 vCPUs (AMD EPYC).", "HSE06 band edges of CdS, at listed points and over the zone, in our DFT code (2 atoms): 10 s on 16 vCPUs (AMD EPYC)."]}